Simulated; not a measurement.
{"formula": "Mg2(AsO4)F", "space_group": "Cc", "property": "Bader charges", "method": {"name": "r²SCAN, with Bader's analysis of the density", "program": "our DFT code", "known_error": "In our tests on over 100 crystals, our DFT code's and VASP's mean charges of an element differed by 0.01 e in the median, and by about 0.3 e at most, in perchlorates, where our DFT code's match a calculation with all the electrons."}, "notes": ["A Bader charge is not an oxidation state: in a salt it's usually smaller, and in an alloy it also counts how the atoms share the space.", "Our own script averages the atoms' charges, and gives any maximum of the density on a bond between two like atoms of a non-metal or metalloid to those atoms.", "The remaining notes are on the crystal's structure and ground state.", "The gap in r²SCAN is typically 20 to 30% too narrow, by our tests."], "values": {"mean_charges_e": {"Mg": 1.78, "As": 2.88, "O": -1.38, "F": -0.91}, "mean_basin_volumes_Å3": {"Mg": 4.9, "As": 7.3, "O": 15.3, "F": 14.9}}, "structure": {"cell": {"a": 12.986, "b": 6.497, "c": 9.868, "beta": 116.37}, "sites": [["Mg", "4a", 0, 0.1089, 0], ["Mg", "4a", 0.0879, 0.2513, 0.344], ["Mg", "4a", 0.2034, 0.2909, 0.8787], ["Mg", "4a", 0.3091, 0.1168, 0.2389], ["As", "4a", 0.3185, 0.3903, 0.6727], ["As", "4a", 0.4697, 0.1002, 0.058], ["O", "4a", 0.0142, 0.1993, 0.4907], ["O", "4a", 0.0681, 0.4585, 0.7333], ["O", "4a", 0.2144, 0.4453, 0.4985], ["O", "4a", 0.2738, 0.1883, 0.7412], ["O", "4a", 0.3411, 0.4188, 0.2981], ["O", "4a", 0.3425, 0.1556, 0.0604], ["O", "4a", 0.4403, 0.3374, 0.6604], ["O", "4a", 0.452, 0.0942, 0.4368], ["F", "4a", 0.1111, 0.0734, 0.9058], ["F", "4a", 0.1495, 0.1596, 0.1987]], "relaxed_in": "r²SCAN", "starting_structure": "a guess, made by putting other elements into another crystal's structure, and relaxing or resizing it with learned potentials"}, "ground_state": {"method": "r²SCAN", "program": "our DFT code", "energy_above_hull_meV_per_atom": 0, "magnetic_order": "none"}, "run_times": {"this_property": ["Our DFT code, r²SCAN single point with Bader charges (32 atoms, 120 k-points): 24 s on 16 vCPUs (AMD EPYC)."]}}